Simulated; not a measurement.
{"material": "P6/mmm TaB₂(0001) on P-3m1 Nd₂O₂Se(0001)", "family": "metals on semiconductors and insulators", "design": {"substrate": "Nd2O2Se", "film": "TaB2", "fit": 1}, "method": "One abrupt interface between two stoichiometric slabs in vacuum, at 0 K, with the film strained to the substrate. Indices are on the axes of each space group's standard setting. Each crystal was relaxed beforehand in r²SCAN+rVV10 in VASP. The learned potential PET-MAD ranked its faces and endings, and with D3 chose the arrangement, and but for magnetic metals and some other magnets set the film's thinning and inner displacements and each slab's far face, which DFT holds as they are. r²SCAN+rVV10 in our DFT code (PAW, 480 eV, dipole correction) relaxed up to 6 Å on each side of the interface, and the same atoms of each slab alone, for up to three pairs of endings. The values are those of the pair with the highest work of separation less the cost of its two cuts, which is the potential's less what the bare slabs gain in DFT. Band edges are those of the unstrained bulk crystals in HSE06, plus any spin–orbit shift from r²SCAN in VASP, lined up by the atoms' potentials in each slab's middle, and followed to the interface along any field there.", "check_against_measurements": {"summary": "The barriers were compared with published measurements on 249 pairs, whatever face was measured and with a pair's two barriers related by its measured gap, and were 0.45 eV off for electrons and 0.53 for holes (root mean square), with the largest misses on wide gaps. Their differences between two substrates under one metal beat predicting none, though for electrons only narrowly without the gaps of over 5 eV, but those between two metals on one substrate didn't: they were 0.44 eV off against 0.38, though 70% of those measured at 0.2 eV or more had the right sign. The works were compared with those of 62 pairs, mostly from liquid drops on ceramics or glass and then raised by 28% (the median by which the solid metals' calculated surface energies exceed their liquids' measured surface tensions), and were 0.76 J/m² too high on average, most of all on nitrides, SiC and diamond, and their differences were worse than predicting none (1.04 against 0.54 J/m²). The dipole is unchecked. Where two metals' barriers were calculated to differ by 0.65 eV or more, the measured difference was typically a third of that, so a ranking of metals is the calculation's, and may not hold in real contacts. The 25 electron barriers that were calculated at 0.6 eV or less, with 1.5 eV or more for holes, were 0.5 eV too low on average. About a fifth of the library was added after this comparison: most of its magnets, ordered alloys and semimetals, every crystal of over 24 atoms, and those with Pr, Nd or a noble gas. Eleven electron barriers with those metals, seven of them Cr's, were then 0.77 eV off, or 0.43 without Cr on BN, which was 2.2 eV too low. Three more were stopped unfinished.", "properties": {"electron barrier": {"bar": "missed, with an error in a change of substrate of 0.63 eV, against a bar of 0.40 and 1.31 for predicting no change", "least_change_taken_as_resolved": "0.65 eV"}, "hole barrier": {"bar": "missed, with an error in a change of substrate of 0.80 eV, against a bar of 0.40 and 1.71 for predicting no change", "least_change_taken_as_resolved": "0.8 eV"}}, "failed": {"a barrier's change between two metals on one substrate": "an error of 0.44 eV, against a bar of 0.40 and 0.38 for predicting no change", "work of separation": "an error in a change of 1.04 J/m², against a bar of 0.45 and 0.54 for predicting no change"}}, "known_limit": "Against measurements of liquid metals on crystals with a gap, this method's works of separation did worse than predicting no change. They are those of ideal, clean faces, and can be many times the measured ones, above all on diamond, SiC and nitrides.", "warnings": ["The 4f electrons of Nd are held in the core, as for a trivalent atom, by pslibrary's PAW files with an added f projector that was set by agreement with VASP.", "In real Nd₂O₂Se, 4f levels can lie inside this gap, which may then be narrower, and neither code has them.", "Nothing tests how far the two crystals would react in time, or whether this interface could be grown. Other faces, endings or oxygen contents can give very different values."], "substrate": {"formula": "Nd2O2Se", "space_group": "P-3m1", "lattice_lengths_A": [3.991, 3.991, 7.023], "face": "(0001)", "cells_in_the_ending": 1, "outer_planes_before_relaxing": "O, Nd at 0.6 Å, Se at 2.6 Å", "on_the_relaxed_bare_face": "each element's outermost atom lies at a depth of 0.0 Å for O, 0.6 Å for Nd and 2.6 Å for Se", "hse06_gap_eV": 2.98, "r2scan_rvv10_gap_without_spin_orbit_coupling_eV": 2.46, "spin_orbit_coupling_included": true, "bare_ionisation_energy_eV": 4.86, "bare_electron_affinity_eV": 1.87}, "film": {"formula": "TaB2", "space_group": "P6/mmm", "lattice_lengths_A": [3.082, 3.082, 3.31], "face": "(0001)", "cells_in_the_ending": 1, "outer_planes_before_relaxing": "Ta, B₂ at 1.7 Å", "on_the_relaxed_bare_face": "each element's outermost atom lies at a depth of 0.0 Å for Ta and 1.6 Å for B", "note": "The lattice lengths are the unstrained crystal's, and the bare levels the strained film's.", "bare_work_function_eV": 4.94}, "fit": "7 cells of TaB₂(0001) on 4 of Nd₂O₂Se(0001), with [1-540] along [11-20], in 55.2 Å² and 144 atoms; the film is strained by −2.1% and −2.1% in the plane and +2.1% along its normal", "values": {"electron_barrier_eV": 1.07, "hole_barrier_eV": 1.91, "work_of_separation_J_per_m2": 2.0, "shortest_distance_across_A": 2.0, "interface_dipole_eV": 2.0}, "standard_errors": {}, "definitions": {"electron_barrier_eV": "The substrate's conduction edge less the Fermi level.", "hole_barrier_eV": "The Fermi level less the substrate's valence edge.", "work_of_separation_J_per_m2": "The energy to part the interface into two relaxed slabs, with the film still strained.", "shortest_distance_across_A": "The shortest distance between an atom of the substrate and one of the film.", "interface_dipole_eV": "How far joining raises the film's levels against the substrate's, from where a common vacuum level puts them."}, "search": ["the learned potential PET-MAD, with D3's dispersion, relaxed 32 placings of 2 pairs of endings, and has a work of separation of 1.88 J/m² for this one", "Nd₂O₂Se ends, before relaxing and in one cell of its face, in O, Nd at 0.6 Å, Se at 2.6 Å", "TaB₂ ends, before relaxing and in one cell of its face, in Ta, B₂ at 1.7 Å", "the potential has no spin, and was given La in place of Nd"], "other_endings": ["in the same DFT with TaB₂ ending in B₂, Ta at 1.7 Å, which ranks 0.76 J/m² behind: electron barrier 1.90 eV, hole barrier 1.08 eV, dipole +2.65 eV and work of separation 1.17 J/m², with a bare work function of 6.43 eV for TaB₂ and B–O nearest across (its joined cell's furthest atom, of O, moved 0.48 Å)"], "bonding": "shortest distance across 2.00 Å (Ta–O, the film's atom first); contacts within 1.17 times their covalent radii and 0.7 Å of both atoms' shortest: Ta–O 10.9 per nm² at 2.00–2.23 Å, Ta–Nd 5.4 per nm² at 3.56–3.57 Å", "structure": {"cell_A": [[7.981, 0.0, 0.0], [-3.991, 6.912, 0.0], [0.0, 0.0, 48.0]], "symbols": "O Nd Se Nd O O Nd Se Nd O O Nd Se Nd O O Nd Se Nd O O Nd Se Nd O O Nd Se Nd O O Nd Se Nd O O Nd Se Nd O O Nd Se Nd O O Nd Se Nd O O Nd Se Nd O O Nd Se Nd O B B Ta B B Ta B B Ta B B Ta B B Ta B B Ta B B Ta B B Ta B B Ta B B Ta B B Ta B B Ta B B Ta B B Ta B B Ta B B Ta B B Ta B B Ta B B Ta B B Ta B B Ta B B Ta B B Ta B B Ta B B Ta B B Ta B B Ta B B Ta", "substrate_atoms": 60, "positions_from_the_learned_potential_A": [[-0.0, 2.3, 7.24], [1.99, 1.15, 7.82], [-0.0, 0.0, 9.92], [0.0, 2.3, 12.03], [2.0, 1.15, 12.63], [0.0, 2.3, 14.4], [2.0, 1.15, 15.0], [0.0, 0.0, 17.02], [0.0, 2.3, 19.05], [2.0, 1.15, 19.65], [0.0, 2.3, 21.42], [2.0, 1.15, 22.05], [7.9, 0.08, 24.15], [0.01, 2.47, 26.28], [1.62, 0.91, 26.9], [-2.0, 5.76, 7.24], [-0.0, 4.61, 7.82], [-2.0, 3.46, 9.92], [-2.0, 5.76, 12.03], [0.0, 4.61, 12.63], [-2.0, 5.76, 14.4], [0.0, 4.61, 15.0], [-2.0, 3.46, 17.02], [-2.0, 5.76, 19.05], [0.0, 4.61, 19.65], [-2.0, 5.76, 21.42], [-0.0, 4.61, 22.05], [5.95, 3.35, 24.15], [-2.0, 5.76, 25.93], [-0.03, 5.03, 26.9], [3.99, 2.3, 7.24], [5.98, 1.15, 7.82], [3.99, 0.0, 9.92], [3.99, 2.3, 12.03], [5.99, 1.15, 12.63], [3.99, 2.3, 14.4], [5.99, 1.15, 15.0], [3.99, -0.0, 17.02], [3.99, 2.3, 19.05], [5.99, 1.15, 19.65], [3.99, 2.3, 21.42], [5.98, 1.15, 22.03], [4.09, 0.03, 24.15], [3.84, 2.23, 26.27], [5.98, 1.14, 27.72], [1.99, 5.76, 7.24], [3.99, 4.61, 7.82], [1.99, 3.46, 9.92], [2.0, 5.76, 12.03], [3.99, 4.61, 12.63], [2.0, 5.76, 14.4], [3.99, 4.61, 15.0], [2.0, 3.46, 17.02], [2.0, 5.76, 19.05], [3.99, 4.61, 19.65], [2.0, 5.76, 21.42], [3.98, 4.61, 22.05], [1.99, 3.46, 24.23], [2.13, 5.66, 26.28], [4.37, 4.4, 26.9], [0.85, 2.13, 40.76], [0.28, 3.77, 40.76], [1.99, 3.45, 39.1], [0.85, 2.13, 37.42], [0.27, 3.78, 37.42], [1.99, 3.45, 35.73], [0.85, 2.13, 34.04], [0.28, 3.78, 34.04], [1.99, 3.45, 32.36], [0.85, 2.12, 30.71], [0.26, 3.79, 30.72], [1.99, 3.45, 29.21], [-1.43, 4.11, 40.76], [-2.0, 5.75, 40.76], [-0.29, 5.42, 39.1], [-1.43, 4.11, 37.42], [-2.01, 5.75, 37.42], [-0.3, 5.42, 35.73], [-1.44, 4.11, 34.04], [-2.01, 5.75, 34.04], [-0.31, 5.42, 32.37], [-1.46, 4.13, 30.66], [-2.01, 5.75, 30.61], [-0.27, 5.3, 28.89], [5.98, 1.14, 40.76], [5.41, 2.79, 40.76], [-0.86, 2.46, 39.1], [5.98, 1.14, 37.42], [5.4, 2.79, 37.42], [-0.87, 2.46, 35.73], [5.98, 1.14, 34.04], [5.41, 2.79, 34.04], [-0.86, 2.47, 32.35], [5.98, 1.15, 30.79], [5.4, 2.83, 30.72], [-0.91, 2.41, 29.21], [4.27, 6.08, 40.76], [-0.29, 0.81, 40.76], [1.42, 0.48, 39.1], [4.27, 6.08, 37.42], [-0.3, 0.82, 37.42], [1.42, 0.49, 35.73], [4.27, 6.08, 34.04], [-0.3, 0.82, 34.04], [1.42, 0.47, 32.37], [4.3, 6.09, 30.66], [-0.26, 0.81, 30.72], [1.51, 0.57, 28.9], [3.7, 3.12, 40.76], [3.13, 4.76, 40.76], [4.84, 4.43, 39.1], [3.7, 3.12, 37.42], [3.12, 4.77, 37.42], [4.84, 4.44, 35.73], [3.7, 3.12, 34.04], [3.13, 4.77, 34.04], [4.84, 4.45, 32.37], [3.7, 3.13, 30.71], [3.14, 4.77, 30.72], [4.72, 4.47, 28.9], [3.13, 0.16, 40.76], [2.56, 1.8, 40.76], [4.27, 1.47, 39.1], [3.13, 0.16, 37.42], [2.55, 1.8, 37.42], [4.27, 1.47, 35.73], [3.13, 0.16, 34.04], [2.56, 1.8, 34.04], [4.26, 1.47, 32.35], [3.11, 0.13, 30.66], [2.55, 1.79, 30.72], [4.33, 1.46, 29.21], [1.42, 5.09, 40.76], [0.85, 6.74, 40.76], [2.56, 6.41, 39.1], [1.42, 5.09, 37.42], [0.84, 6.74, 37.42], [2.56, 6.41, 35.73], [1.42, 5.09, 34.04], [0.85, 6.74, 34.04], [2.56, 6.4, 32.35], [1.4, 5.09, 30.71], [0.82, 6.71, 30.72], [2.54, 6.47, 29.21]], "relaxed_positions_A": [[-0.0, 2.3, 7.24], [1.99, 1.15, 7.82], [-0.0, 0.0, 9.92], [0.0, 2.3, 12.03], [2.0, 1.15, 12.63], [0.0, 2.3, 14.4], [2.0, 1.15, 15.0], [0.0, 0.0, 17.02], [0.0, 2.3, 19.05], [2.0, 1.15, 19.65], [0.0, 2.3, 21.42], [2.0, 1.15, 22.03], [7.91, 0.06, 24.06], [0.06, 2.53, 26.17], [1.62, 0.92, 26.73], [-2.0, 5.76, 7.24], [-0.0, 4.61, 7.82], [-2.0, 3.46, 9.92], [-2.0, 5.76, 12.03], [0.0, 4.61, 12.63], [-2.0, 5.76, 14.4], [0.0, 4.61, 15.0], [-2.0, 3.46, 17.02], [-2.0, 5.76, 19.05], [0.0, 4.61, 19.65], [-2.0, 5.76, 21.42], [-0.0, 4.61, 22.03], [5.97, 3.37, 24.06], [-2.0, 5.77, 25.82], [-0.03, 5.05, 26.71], [3.99, 2.3, 7.24], [5.98, 1.15, 7.82], [3.99, 0.0, 9.92], [3.99, 2.3, 12.03], [5.99, 1.15, 12.63], [3.99, 2.3, 14.4], [5.99, 1.15, 15.0], [3.99, 0.0, 17.02], [3.99, 2.3, 19.05], [5.99, 1.15, 19.65], [3.99, 2.3, 21.42], [5.98, 1.15, 22.02], [4.08, 0.03, 24.06], [3.76, 2.25, 26.17], [5.98, 1.13, 27.62], [1.99, 5.76, 7.24], [3.99, 4.61, 7.82], [1.99, 3.46, 9.92], [2.0, 5.76, 12.03], [3.99, 4.61, 12.63], [2.0, 5.76, 14.4], [3.99, 4.61, 15.0], [2.0, 3.46, 17.02], [2.0, 5.76, 19.05], [3.99, 4.61, 19.65], [2.0, 5.76, 21.42], [3.99, 4.61, 22.03], [1.99, 3.46, 24.09], [2.16, 5.59, 26.17], [4.38, 4.41, 26.72], [0.85, 2.12, 40.65], [0.28, 3.77, 40.65], [1.99, 3.44, 38.99], [0.85, 2.12, 37.31], [0.28, 3.77, 37.31], [1.99, 3.44, 35.63], [0.85, 2.12, 33.94], [0.28, 3.77, 33.94], [1.99, 3.44, 32.27], [0.86, 2.12, 30.55], [0.28, 3.79, 30.56], [2.0, 3.44, 29.02], [-1.43, 4.1, 40.65], [-2.0, 5.74, 40.65], [-0.29, 5.41, 38.99], [-1.43, 4.1, 37.31], [-2.0, 5.74, 37.31], [-0.29, 5.42, 35.63], [-1.43, 4.1, 33.94], [-2.0, 5.74, 33.94], [-0.29, 5.42, 32.27], [-1.44, 4.13, 30.53], [-2.0, 5.74, 30.46], [-0.29, 5.28, 28.69], [5.98, 1.14, 40.65], [5.41, 2.78, 40.65], [-0.86, 2.45, 38.99], [5.98, 1.14, 37.31], [5.41, 2.78, 37.31], [-0.86, 2.45, 35.63], [5.98, 1.14, 33.94], [5.41, 2.78, 33.94], [-0.86, 2.46, 32.26], [5.99, 1.14, 30.67], [5.4, 2.82, 30.59], [-0.91, 2.41, 29.09], [4.27, 6.07, 40.65], [-0.29, 0.8, 40.65], [1.42, 0.48, 38.99], [4.27, 6.07, 37.31], [-0.29, 0.81, 37.31], [1.42, 0.48, 35.63], [4.27, 6.07, 33.94], [-0.29, 0.81, 33.94], [1.42, 0.47, 32.26], [4.31, 6.06, 30.52], [-0.25, 0.79, 30.58], [1.53, 0.55, 28.71], [3.7, 3.11, 40.65], [3.13, 4.75, 40.65], [4.84, 4.43, 38.99], [3.7, 3.11, 37.31], [3.13, 4.76, 37.31], [4.84, 4.43, 35.63], [3.7, 3.11, 33.94], [3.13, 4.76, 33.94], [4.84, 4.43, 32.27], [3.7, 3.12, 30.56], [3.15, 4.75, 30.56], [4.74, 4.5, 28.7], [3.13, 0.15, 40.65], [2.56, 1.79, 40.65], [4.27, 1.46, 38.99], [3.13, 0.15, 37.31], [2.56, 1.8, 37.31], [4.27, 1.47, 35.63], [3.13, 0.15, 33.94], [2.56, 1.8, 33.94], [4.27, 1.47, 32.26], [3.11, 0.12, 30.52], [2.55, 1.78, 30.57], [4.34, 1.44, 29.09], [1.42, 5.08, 40.65], [0.85, 6.73, 40.65], [2.56, 6.4, 38.99], [1.42, 5.09, 37.31], [0.85, 6.73, 37.31], [2.56, 6.4, 35.63], [1.42, 5.09, 33.94], [0.85, 6.73, 33.94], [2.57, 6.4, 32.27], [1.42, 5.08, 30.56], [0.82, 6.71, 30.59], [2.54, 6.46, 29.1]], "largest_force_eV_per_A": 0.058}, "run_times": ["structure search with the learned potential PET-MAD and D3 (144 atoms): 138 s on 16 vCPUs (Intel Xeon).", "r²SCAN+rVV10 potentials and edges of a bulk crystal in our DFT code (5 atoms): 5 s on 16 vCPUs (AMD EPYC).", "HSE06 band edges of a bulk crystal in our DFT code (5 atoms): 28 s on 16 vCPUs (AMD EPYC).", "r²SCAN+rVV10 relaxation of a slab in our DFT code, 5 runs (60 to 144 atoms): 64 to 395 s each on 16 vCPUs (AMD EPYC, Intel Xeon).", "r²SCAN+rVV10 single point of a slab in our DFT code, 2 runs (144 atoms): 185 to 271 s each on 60 vCPUs (AMD EPYC, Intel Xeon).", "r²SCAN+rVV10 single point of a slab in our DFT code, 3 runs (60 to 84 atoms): 103 to 255 s each on 16 vCPUs (AMD EPYC, Intel Xeon)."]}